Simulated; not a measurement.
{"property": "nucleation of a metal on a surface: a small cluster, flat against heaped", "metal": "Bi", "atoms": 2, "substrate": "bare α-Al₂O₃(0001)", "series": ["Bi clusters on bare α-Al₂O₃(0001), by the number of atoms", "Clusters of 2 atoms on bare α-Al₂O₃(0001), by the metal", "Clusters of 2 Bi atoms, by the substrate"], "slab": "The slab was cut from the bulk crystal, with 4 Al–O₃–Al layers, of which the lowest is held. Its back is bare and relaxed. Its cell has 140 atoms.", "method": "Plane-wave PAW DFT, with a dipole correction, a 2×2 k-mesh and 0.03 eV of Gaussian smearing, from which the energies are extrapolated to none. r²SCAN+rVV10 (cutoff 570 eV) chose the structures. PBEsol (510 eV) and rev-vdW-DF2 (510 eV) relaxed those again wherever they give a value, with no wider search. All are on r²SCAN+rVV10's lattice. HSE06+D3(BJ) (510 eV) gives single points on r²SCAN+rVV10's structures. In the DFT code each final energy had a search for lower electronic states with collinear spins, which doesn't try every magnetic order. There is no spin–orbit, zero-point or thermal term, and no vibrations were calculated. The free atom is in each method's lowest state, which needn't be the real atom's.", "search": "The learned potentials PET-MAD-S v1.6.0 and PET-OMat-S v1.0.0 (with D3) and a third one relaxed 350 random, grown and altered starts, and any that split or came within 4.3 Å of its periodic image was dropped. r²SCAN+rVV10 at 450 eV on a 1×1 k-mesh shifted off Γ began to relax 11 of their low structures, and went on with 6, of which 3 had the full settings. A potential also chose some of the relaxations' steps, but every structure here ends on DFT's own forces (at most 0.06 eV/Å, or 0.08 in the other relaxed methods).", "definitions": "A cluster is heaped if an atom sits on top of others, or stands over 1.2 Å above one and clearly further from the slab, so an upright one counts. Any other is called flat, and can be tilted, puckered or even three-dimensional. Either may be a saddle. One under which a bond of the slab has parted counts apart, as reacted. Reactions, alloying and defects weren't searched for. But for their difference, the energies are of the lower of flat and heaped, and a positive binding is a gain.", "known_errors": "This method missed our own marks against measurements. In r²SCAN+rVV10, dimers' binding on metals had a median error of 47% (0.09 eV; always guessing the measured median gives 34%), too strong in 6 of 14, with the right sign in 10 of 11 changes over 0.1 eV. Lone atoms' binding, nearly all on metals, had a median error of 26% (0.53 eV; always guessing the measured median gives 15%), too strong in 21 of 26, with the right sign in 48 of 62 changes over 0.1 eV. Whether the flat cluster of six is the lower gave the observed wetting in 50 of 59 pairs, and wrongly said 'wets' in 9 and 'does not wet' in 0, while guessing that metals alone are wetted gets 50. No nitride, silica or passivated face was among these. A search of twice the effort from another seed, on 25 random pairs of this sort, ended over 0.1 eV lower for 8 of 129 structures and as much higher for 1 (by at most 1.2 eV, or 11% of that one's binding against free atoms). It found 6 forms that the first hadn't, and missed 3. With a denser mesh (and a metal one layer thicker) or a wider sheet, the binding per atom of 12 clusters of four against free atoms moved by at most 0.09 eV (2%). Heaped less flat moved by at most 0.11 eV (10% of its mean size), but for one case whose new search missed the lowest heap, by 2.0 eV.", "note": "Its flat form's atoms differ in height by 1.0 Å, so that form isn't a level layer.", "energies_eV": {"binding per atom, against lone adatoms": {"r²SCAN+rVV10": 0.93, "PBEsol": 1.1, "rev-vdW-DF2": 0.98, "HSE06+D3(BJ)": 1.02}, "binding of the last atom, against a lone adatom": {"r²SCAN+rVV10": 1.85, "PBEsol": 2.2, "rev-vdW-DF2": 1.97, "HSE06+D3(BJ)": 2.04}, "binding per atom, against free atoms": {"r²SCAN+rVV10": 1.82, "PBEsol": 2.1, "rev-vdW-DF2": 2.09, "HSE06+D3(BJ)": 2.06}}, "agreement_on_the_sign": {"binding per atom, against lone adatoms": "all 4 methods agree"}, "forms_not_found": {"heaped": "Of the heaped structures that r²SCAN+rVV10 followed, 3 became flat."}, "structures_in_r²SCAN+rVV10": {"surface_cell_ang": [[12.58, 0.0], [-6.29, 10.89]], "flat": {"shape": "a line", "raised_atoms": 0, "distances_between_neighbours_ang": [2.76], "each_atom's_nearest_in_the_slab_ang": ["O 2.32", "Al 2.78"], "heights_over_the_clean_slab's_highest_atom_but_H_ang": [2.18, 3.17], "largest_move_of_a_slab_atom_but_H_ang": 0.71, "bader_charge_e": 0.04, "atoms'_Hirshfeld_moments_muB": [-0.3, 0.3], "moment_of_the_cell_muB": 0.0, "highest_filled_and_lowest_empty_level_on_the_mesh_from_the_vacuum_eV": [-5.22, -3.17], "binding_within_the_cluster_lifted_off_and_frozen_eV": 2.2, "binding_of_that_frozen_cluster_to_the_slab_eV": 1.43, "distance_to_its_periodic_image_ang": 10.1, "atoms_from_its_middle_ang": ["Bi -1.26 0.29 -0.49", "Bi 1.26 -0.29 0.49"], "nearest_slab_atoms_ang": ["O -1.10 0.59 -2.79", "Al 1.85 -0.38 -2.22", "O -2.00 -1.83 -2.80", "Al -2.67 1.20 -3.38"]}}, "states_in_HSE06+D3(BJ)": {"flat": {"moment_of_the_cell_muB": 0.0, "highest_filled_and_lowest_empty_level_on_the_mesh_from_the_vacuum_eV": [-5.31, -2.99]}, "clean slab": {"band_edges_from_the_vacuum_on_a_3x3_mesh_through_Gamma_eV": [-7.36, -1.19]}}, "lone_adatom": {"binding_against_the_free_atom_eV": {"r²SCAN+rVV10": 0.89, "PBEsol": 1.0, "rev-vdW-DF2": 1.1, "HSE06+D3(BJ)": 1.04}, "in_r²SCAN+rVV10": {"each_atom's_nearest_in_the_slab_ang": ["O 2.29"], "heights_over_the_clean_slab's_highest_atom_but_H_ang": [2.11], "largest_move_of_a_slab_atom_but_H_ang": 0.41, "bader_charge_e": 0.03, "atoms'_Hirshfeld_moments_muB": [0.9], "moment_of_the_cell_muB": 1.0, "highest_filled_and_lowest_empty_level_on_the_mesh_from_the_vacuum_eV": [-4.85, -3.03]}}, "free_atom's_unpaired_electrons": {"r²SCAN+rVV10": 3.0, "PBEsol": 3.0, "rev-vdW-DF2": 3.0, "HSE06+D3(BJ)": 3.0}, "clean_slab_in_r²SCAN+rVV10": {"band_edges_from_the_vacuum_on_a_3x3_mesh_through_Gamma_eV": [-6.64, -1.28]}, "run_times": ["relaxations with a learned potential, and not DFT, 5 runs (141 to 142 atoms): 1 to 14 s each on one shared H100.", "search for a cluster's structures on the learned potential PET-MAD-S v1.6.0, 2 runs (141 to 142 atoms): 355 to 651 s each on 8 vCPUs (AMD EPYC).", "search for a cluster's structures on the learned potential PET-OMat-S v1.0.0, 2 runs (141 to 142 atoms): 328 to 661 s each on 8 vCPUs (Intel Xeon).", "r²SCAN+rVV10 points of a first look at a cluster, in the DFT code, 8 runs (141 to 142 atoms): 140 to 475 s each on 8 vCPUs (AMD EPYC, AMD EPYC 9755, Intel Xeon).", "r²SCAN+rVV10 points of a first look at a cluster (first steps chosen on PET-MAD-S v1.6.0, corrected to them), in the DFT code, 4 runs (141 to 142 atoms): 137 to 472 s each on 8 vCPUs (AMD EPYC, AMD EPYC 9755, Intel Xeon).", "r²SCAN+rVV10 points of a first look at a cluster (first steps chosen on PET-OMat-S v1.0.0, corrected to them), in the DFT code, 7 runs (141 to 142 atoms): 120 to 444 s each on 8 vCPUs (AMD EPYC, Intel Xeon).", "r²SCAN+rVV10 points that relax a cluster, in the DFT code, 4 runs (141 to 142 atoms): 63 to 219 s each on 8 vCPUs (AMD EPYC, Intel Xeon).", "r²SCAN+rVV10 points that relax a cluster (first steps chosen on PET-OMat-S v1.0.0, corrected to them), in the DFT code, 4 runs (141 to 142 atoms): 141 to 353 s each on 8 vCPUs (AMD EPYC).", "r²SCAN+rVV10 points that relax a cluster (first steps chosen on PET-MAD-S v1.6.0, corrected to them), in the DFT code (142 atoms): 934 s on 8 vCPUs (AMD EPYC).", "r²SCAN+rVV10 points that relax a cluster, with the search for lower states (first steps chosen on PET-MAD-S v1.6.0, corrected to them), in the DFT code (142 atoms): 626 s on 16 vCPUs (AMD EPYC).", "r²SCAN+rVV10 points that relax a cluster, with the search for lower states, in the DFT code, 4 runs (141 to 142 atoms): 654 to 1,663 s each on 16 vCPUs (AMD EPYC, Intel Xeon).", "PBEsol points that relax a cluster, with the search for lower states (first steps chosen on PET-MAD-S v1.6.0, corrected to them), in the DFT code (142 atoms): 193 s on 16 vCPUs (AMD EPYC).", "rev-vdW-DF2 points that relax a cluster, with the search for lower states (first steps chosen on PET-MAD-S v1.6.0, corrected to them), in the DFT code (142 atoms): 625 s on 16 vCPUs (Intel Xeon).", "HSE06+D3(BJ) single point of a cluster on its slab, with the search for lower states, in the DFT code, 2 runs (141 to 142 atoms): 1,665 to 1,728 s each on 32 vCPUs (AMD EPYC, Intel Xeon).", "r²SCAN+rVV10 single points of a cluster lifted off its slab, with the search for lower states, in the DFT code (2 atoms): 162 s on 8 vCPUs (Intel Xeon).", "r²SCAN+rVV10 relaxation of a clean slab (140 atoms): 141 s on 16 vCPUs (AMD EPYC).", "test of whether clusters break a slab's bonds, on the learned potential PET-MAD-S v1.6.0 (144 atoms): 441 s on 4 vCPUs (AMD EPYC).", "test of whether clusters break a slab's bonds, on the learned potential PET-OMat-S v1.0.0 (144 atoms): 548 s on 4 vCPUs (AMD EPYC).", "drawing of a cluster's random starts, 14 runs (141 to 146 atoms): 1 to 3 s each on 4 vCPUs (AMD EPYC, Intel Xeon).", "r²SCAN+rVV10 points that relax a cluster, with the search for lower states (first steps chosen on PET-OMat-S v1.0.0, corrected to them), in the DFT code (141 atoms): 375 s on 16 vCPUs (Intel Xeon).", "PBEsol relaxation of a clean slab, 2 runs (140 atoms): 16 to 102 s each on 16 vCPUs (AMD EPYC).", "PBEsol points that relax a cluster, with the search for lower states (first steps chosen on PET-OMat-S v1.0.0, corrected to them), in the DFT code (141 atoms): 549 s on 16 vCPUs (Intel Xeon).", "rev-vdW-DF2 relaxation of a clean slab, 2 runs (140 atoms): 31 to 101 s each on 16 vCPUs (AMD EPYC).", "rev-vdW-DF2 points that relax a cluster, with the search for lower states (first steps chosen on PET-OMat-S v1.0.0, corrected to them), in the DFT code (141 atoms): 144 s on 16 vCPUs (AMD EPYC).", "r²SCAN+rVV10 single point of a clean slab, with the search for lower states, in the DFT code (140 atoms): 116 s on 16 vCPUs (AMD EPYC).", "r²SCAN+rVV10 states of a free atom in the DFT code (1 atoms): 66 s on 8 vCPUs (AMD EPYC).", "r²SCAN+rVV10 single point of a clean slab, for its band edges, in the DFT code (140 atoms): 9 s on one H200.", "PBEsol single point of a clean slab, with the search for lower states, in the DFT code (140 atoms): 68 s on 16 vCPUs (AMD EPYC).", "PBEsol states of a free atom in the DFT code (1 atoms): 16 s on 8 vCPUs (AMD EPYC).", "rev-vdW-DF2 single point of a clean slab, with the search for lower states, in the DFT code (140 atoms): 81 s on 16 vCPUs (AMD EPYC).", "rev-vdW-DF2 states of a free atom in the DFT code (1 atoms): 38 s on 8 vCPUs (AMD EPYC).", "HSE06+D3(BJ) single point of a clean slab, with the search for lower states, in the DFT code (140 atoms): 42 s on one H200.", "HSE06+D3(BJ) states of a free atom in the DFT code (1 atoms): 33 s on 8 vCPUs (AMD EPYC).", "HSE06+D3(BJ) single point of a clean slab, for its band edges, in the DFT code (140 atoms): 13 s on one H200."]}